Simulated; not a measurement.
{"formula": "Ba4LuRe2O12", "space_group": "R-3m", "property": "a calculation that gave no result", "of": {"calculation": "magnetocrystalline anisotropy", "settings": {"functional": "r2SCAN", "self-consistent": false}}, "method": {"name": "magnetocrystalline anisotropy, for the crystal as relaxed in r²SCAN", "program": "dft"}, "notes": ["The remaining notes are on the crystal's structure and ground state.", "Without a U, r²SCAN can turn an insulating oxide or halide with moments into a metal.", "r²SCAN can give a metal moments that are too large, or that the real one lacks, and can choose the wrong order."], "caution": "The crystal's structure or ground state is in some doubt; see the notes after the results.", "structure": {"cell": {"a": 5.807, "c": 28.079}, "sites": [["Ba", "6c", 0, 0, 0.1336], ["Ba", "6c", 0, 0, 0.2893], ["Lu", "3a", 0, 0, 0], ["Re", "6c", 0, 0, 0.4212], ["O", "18h", 0.1553, 0.8447, 0.622], ["O", "18h", 0.1563, 0.8437, 0.4547]], "relaxed_in": "r²SCAN", "starting_structure": "a guess, made by putting other elements into another crystal's structure, and relaxing or resizing it with learned potentials"}, "ground_state": {"method": "r²SCAN", "program": "dft", "energy_above_hull_meV_per_atom": 0, "magnetic_order": "ferromagnetic"}, "notes_on_the_results": {"notes": ["The anisotropy is not settled, since the spins' response to spin–orbit coupling could not be solved.", "The remaining notes are on the crystal's structure and ground state.", "The Re ions lie on a symmetry axis and, by a rough count from the net moment, may have their d level partly filled. Uniform strains that split it led to no clearly lower state, but no run started from a Jahn–Teller distortion that alternates from ion to ion. So r²SCAN could have missed a gap that needs such a distortion, or an order of the orbitals or charges.", "The ground state's Fermi level lies about 0.3 eV above a gap of about 2.4 eV, with 1 electron between them for every 19 atoms.", "Spin–orbit coupling takes the ground state's density of states at the Fermi level from 0.27 to 0.34 per eV per atom."]}, "run_times": {"this_calculation": ["r²SCAN single point with force-theorem magnetic anisotropy, stopped by an error (19 atoms, 196 k-points, spin-polarised): 80 s on 16 vCPUs (Intel Xeon)."]}}